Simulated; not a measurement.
{"series": "Ordered monolayers: R = ethyl; bare W(110); 4.72 molecules per nm²", "what_changes": "the head", "about": "These values are gathered from the members' own records, and the series may have further members that aren't given here. A pair of members is compared in the methods that have both. The methods disagree on it if two put it in opposite orders, each by more than any stated margin, and it's otherwise too close to tell if one is within that margin. Signs are counted likewise. A percentage is null where the mean size is within the margin. Agreement between methods doesn't show that they're right.", "quantities": [{"quantity": "the energy of the equation, per molecule, in eV", "methods_and_checks": ["Plane-wave PAW DFT in VASP 6.6.1, at 0 K with no vibrations. rev-vdW-DF2 relaxed the structures, and r²SCAN+rVV10, optB88-vdW and BEEF-vdW are single points on those. These calculations missed our marks against measured monolayers, as their changes of work function are off by 69 to 87%, mostly too negative, and their energies are unchecked. A second, harder search of 55 random layers found a packing over 0.1 eV lower for 3 of them, by up to 0.3 eV (16%). It moved their changes of work function, which depend strongly on the packing, by about 0.14 eV (12%) on average, and by up to 1.6 eV."], "members": [{"member": "R–COOH → RCOO* + ½ H₂", "rev-vdW-DF2": -2.3, "r²SCAN+rVV10": -2.42, "optB88-vdW": -2.46, "BEEF-vdW": -1.99}, {"member": "R–PO(OH)₂ → RPO₃H* + ½ H₂", "rev-vdW-DF2": -2.94, "r²SCAN+rVV10": -3.17, "optB88-vdW": -3.08, "BEEF-vdW": -2.34}, {"member": "R–SH → RS* + ½ H₂", "rev-vdW-DF2": -2.51, "r²SCAN+rVV10": -2.68, "optB88-vdW": -2.47, "BEEF-vdW": -2.15}], "agreement": {"margin": 0.1, "all methods": {"on_each_member's_sign": {"agree": 3, "disagree": 0}, "on_each_pair's_order": {"agree": 2, "disagree": 0, "too_close_to_tell": 1}}, "r²SCAN+rVV10 against rev-vdW-DF2": {"on_each_member's_sign": {"agree": 3, "disagree": 0}, "on_each_pair's_order": {"agree": 3, "disagree": 0}, "mean_difference": -0.173, "mean_absolute_difference_as_percent_of_the_mean_size": 6.7, "mean_absolute_difference_in_changes_between_members_as_percent_of_their_mean_size": 17.2}, "optB88-vdW against rev-vdW-DF2": {"on_each_member's_sign": {"agree": 3, "disagree": 0}, "on_each_pair's_order": {"agree": 2, "disagree": 0, "too_close_to_tell": 1}, "mean_difference": -0.0867, "mean_absolute_difference_as_percent_of_the_mean_size": 4.4, "mean_absolute_difference_in_changes_between_members_as_percent_of_their_mean_size": 31.2}, "BEEF-vdW against rev-vdW-DF2": {"on_each_member's_sign": {"agree": 3, "disagree": 0}, "on_each_pair's_order": {"agree": 3, "disagree": 0}, "mean_difference": 0.423, "mean_absolute_difference_as_percent_of_the_mean_size": 16.4, "mean_absolute_difference_in_changes_between_members_as_percent_of_their_mean_size": 45.3}}}, {"quantity": "the change of work function, in eV", "methods_and_checks": ["Plane-wave PAW DFT in VASP 6.6.1, at 0 K with no vibrations. rev-vdW-DF2 relaxed the structures, and r²SCAN+rVV10, optB88-vdW and BEEF-vdW are single points on those. These calculations missed our marks against measured monolayers, as their changes of work function are off by 69 to 87%, mostly too negative, and their energies are unchecked. A second, harder search of 55 random layers found a packing over 0.1 eV lower for 3 of them, by up to 0.3 eV (16%). It moved their changes of work function, which depend strongly on the packing, by about 0.14 eV (12%) on average, and by up to 1.6 eV."], "members": [{"member": "R–COOH → RCOO* + ½ H₂", "rev-vdW-DF2": -2.14, "r²SCAN+rVV10": -2.3, "optB88-vdW": -2.09, "BEEF-vdW": -2.03}, {"member": "R–PO(OH)₂ → RPO₃H* + ½ H₂", "rev-vdW-DF2": -3.14, "r²SCAN+rVV10": -3.25, "optB88-vdW": -3.09, "BEEF-vdW": -3.01}, {"member": "R–SH → RS* + ½ H₂", "rev-vdW-DF2": -2.11, "r²SCAN+rVV10": -2.25, "optB88-vdW": -2.07, "BEEF-vdW": -1.97}], "agreement": {"margin": 0.3, "all methods": {"on_each_member's_sign": {"agree": 3, "disagree": 0}, "on_each_pair's_order": {"agree": 2, "disagree": 0, "too_close_to_tell": 1}}, "r²SCAN+rVV10 against rev-vdW-DF2": {"on_each_member's_sign": {"agree": 3, "disagree": 0}, "on_each_pair's_order": {"agree": 2, "disagree": 0, "too_close_to_tell": 1}, "mean_difference": -0.137, "mean_absolute_difference_as_percent_of_the_mean_size": 5.5, "mean_absolute_difference_in_changes_between_members_as_percent_of_their_mean_size": 4.9}, "optB88-vdW against rev-vdW-DF2": {"on_each_member's_sign": {"agree": 3, "disagree": 0}, "on_each_pair's_order": {"agree": 2, "disagree": 0, "too_close_to_tell": 1}, "mean_difference": 0.0467, "mean_absolute_difference_as_percent_of_the_mean_size": 1.9, "mean_absolute_difference_in_changes_between_members_as_percent_of_their_mean_size": 1.0}, "BEEF-vdW against rev-vdW-DF2": {"on_each_member's_sign": {"agree": 3, "disagree": 0}, "on_each_pair's_order": {"agree": 2, "disagree": 0, "too_close_to_tell": 1}, "mean_difference": 0.127, "mean_absolute_difference_as_percent_of_the_mean_size": 5.1, "mean_absolute_difference_in_changes_between_members_as_percent_of_their_mean_size": 2.9}}}]}